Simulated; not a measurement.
{"series": "Reactions of AlCl3 in the gas: abstraction at Al–Cl", "what_changes": "the other molecule", "about": "These values are gathered from the members' own records, and the series may have further members that aren't given here. A pair of members is compared in the methods that have both. The methods disagree on it if two put it in opposite orders, each by more than any stated margin, and it's otherwise too close to tell if one is within that margin. Signs are counted likewise. A percentage is null where the mean size is within the margin. Agreement between methods doesn't show that they're right.", "quantities": [{"quantity": "the reaction's enthalpy at 298 K, in kJ/mol", "methods_and_checks": ["Single points in def2-TZVPD in PySCF, on ωB97X-D3(BJ) structures (or in a few cases ωB97X-V's) that the learned potential OrbMol-v2 proposed, with harmonic thermal terms. Each is one reaction of free molecules in the gas, which was listed by rule, and the pair may react faster in another way. Against measurements on small molecules, ωB97M-V missed three of our five marks. Its reaction enthalpies are off by 7 kJ/mol on average (8%) in 27 cases with no transition metal, which passed, and by 20 (24%) in 14 with one, which missed. Its 16 rates of abstraction are off threefold on average, which passed. Its 12 other rates are off twentyfold, and their changes between like cases by 106%, which missed. The worst are its only two of transition metals: Ti(NMe2)4 with NH3 is ten million times too slow, for no known reason, and Fe(CO)4 with H2, which changes spin, 20,000 times too fast. Its 20 activation energies are off by 7 kJ/mol (42%), which missed. In that order CCSD(T), which lacks that Ti case, is off by 6%, 16%, elevenfold, eightfold and 21%. Four more cases have no calculated rate. Nearly all the rates are of silanes and germanes, and none is of Mo, W, Ru, Rh or Ir, nor of an exchange between centres, a silylation, an addition to an oxo or a transfer of O."], "members": [{"member": "AlCl3 + CH3 → AlCl2 + CH3Cl", "ωB97M-V": 134.4, "PW6B95-D3(BJ)": 121.6, "PBE0-D3(BJ)": 119.8, "r²SCAN-D4": 139.0}, {"member": "AlCl3 + GeH3 → AlCl2 + GeH3Cl", "ωB97M-V": 81.3, "PW6B95-D3(BJ)": 67.3, "PBE0-D3(BJ)": 65.5, "r²SCAN-D4": 73.0}, {"member": "AlCl3 + H → AlCl2 + HCl", "ωB97M-V": 58.1, "PW6B95-D3(BJ)": 47.6, "PBE0-D3(BJ)": 47.7, "r²SCAN-D4": 47.9}, {"member": "AlCl3 + SiCl3 → AlCl2 + SiCl4", "ωB97M-V": 25.1, "PW6B95-D3(BJ)": 26.3, "PBE0-D3(BJ)": 24.2, "r²SCAN-D4": 30.8}, {"member": "AlCl3 + SiH3 → AlCl2 + SiH3Cl", "ωB97M-V": 27.7, "PW6B95-D3(BJ)": 21.7, "PBE0-D3(BJ)": 23.6, "r²SCAN-D4": 30.6}], "agreement": {"margin": 4.0, "all methods": {"on_each_member's_sign": {"agree": 5, "disagree": 0}, "on_each_pair's_order": {"agree": 9, "disagree": 0, "too_close_to_tell": 1}}, "PW6B95-D3(BJ) against ωB97M-V": {"on_each_member's_sign": {"agree": 5, "disagree": 0}, "on_each_pair's_order": {"agree": 9, "disagree": 0, "too_close_to_tell": 1}, "mean_difference": -8.42, "mean_absolute_difference_as_percent_of_the_mean_size": 13.6, "mean_absolute_difference_in_changes_between_members_as_percent_of_their_mean_size": 13.7}, "PBE0-D3(BJ) against ωB97M-V": {"on_each_member's_sign": {"agree": 5, "disagree": 0}, "on_each_pair's_order": {"agree": 9, "disagree": 0, "too_close_to_tell": 1}, "mean_difference": -9.16, "mean_absolute_difference_as_percent_of_the_mean_size": 14.0, "mean_absolute_difference_in_changes_between_members_as_percent_of_their_mean_size": 14.8}, "r²SCAN-D4 against ωB97M-V": {"on_each_member's_sign": {"agree": 5, "disagree": 0}, "on_each_pair's_order": {"agree": 9, "disagree": 0, "too_close_to_tell": 1}, "mean_difference": -1.06, "mean_absolute_difference_as_percent_of_the_mean_size": 9.7, "mean_absolute_difference_in_changes_between_members_as_percent_of_their_mean_size": 16.4}}}, {"quantity": "the enthalpy of the fastest path's highest saddle over the free reactants at 298 K, in kJ/mol", "methods_and_checks": ["Single points in def2-TZVPD in PySCF, on ωB97X-D3(BJ) structures (or in a few cases ωB97X-V's) that the learned potential OrbMol-v2 proposed, with harmonic thermal terms. Each is one reaction of free molecules in the gas, which was listed by rule, and the pair may react faster in another way. Against measurements on small molecules, ωB97M-V missed three of our five marks. Its reaction enthalpies are off by 7 kJ/mol on average (8%) in 27 cases with no transition metal, which passed, and by 20 (24%) in 14 with one, which missed. Its 16 rates of abstraction are off threefold on average, which passed. Its 12 other rates are off twentyfold, and their changes between like cases by 106%, which missed. The worst are its only two of transition metals: Ti(NMe2)4 with NH3 is ten million times too slow, for no known reason, and Fe(CO)4 with H2, which changes spin, 20,000 times too fast. Its 20 activation energies are off by 7 kJ/mol (42%), which missed. In that order CCSD(T), which lacks that Ti case, is off by 6%, 16%, elevenfold, eightfold and 21%. Four more cases have no calculated rate. Nearly all the rates are of silanes and germanes, and none is of Mo, W, Ru, Rh or Ir, nor of an exchange between centres, a silylation, an addition to an oxo or a transfer of O."], "members": [{"member": "AlCl3 + CH3 → AlCl2 + CH3Cl", "ωB97M-V": 132.8, "PW6B95-D3(BJ)": 106.9, "PBE0-D3(BJ)": 101.0, "r²SCAN-D4": 101.1}, {"member": "AlCl3 + GeH3 → AlCl2 + GeH3Cl", "ωB97M-V": 67.0, "PW6B95-D3(BJ)": 45.0, "PBE0-D3(BJ)": 37.0, "r²SCAN-D4": 42.9}, {"member": "AlCl3 + H → AlCl2 + HCl", "ωB97M-V": 65.4, "PW6B95-D3(BJ)": 50.1, "PBE0-D3(BJ)": 42.7, "r²SCAN-D4": 35.5}, {"member": "AlCl3 + SiCl3 → AlCl2 + SiCl4", "ωB97M-V": 37.9, "PW6B95-D3(BJ)": 29.6, "PBE0-D3(BJ)": 22.8, "r²SCAN-D4": 31.0}, {"member": "AlCl3 + SiH3 → AlCl2 + SiH3Cl", "ωB97M-V": 26.7, "PW6B95-D3(BJ)": 10.2, "PBE0-D3(BJ)": 4.8, "r²SCAN-D4": 10.3}], "agreement": {"margin": 4.0, "all methods": {"on_each_member's_sign": {"agree": 5, "disagree": 0}, "on_each_pair's_order": {"agree": 9, "disagree": 1}}, "PW6B95-D3(BJ) against ωB97M-V": {"on_each_member's_sign": {"agree": 5, "disagree": 0}, "on_each_pair's_order": {"agree": 9, "disagree": 0, "too_close_to_tell": 1}, "mean_difference": -17.6, "mean_absolute_difference_as_percent_of_the_mean_size": 26.7, "mean_absolute_difference_in_changes_between_members_as_percent_of_their_mean_size": 17.4}, "PBE0-D3(BJ) against ωB97M-V": {"on_each_member's_sign": {"agree": 5, "disagree": 0}, "on_each_pair's_order": {"agree": 9, "disagree": 0, "too_close_to_tell": 1}, "mean_difference": -24.3, "mean_absolute_difference_as_percent_of_the_mean_size": 36.8, "mean_absolute_difference_in_changes_between_members_as_percent_of_their_mean_size": 17.2}, "r²SCAN-D4 against ωB97M-V": {"on_each_member's_sign": {"agree": 5, "disagree": 0}, "on_each_pair's_order": {"agree": 9, "disagree": 0, "too_close_to_tell": 1}, "mean_difference": -21.8, "mean_absolute_difference_as_percent_of_the_mean_size": 33.1, "mean_absolute_difference_in_changes_between_members_as_percent_of_their_mean_size": 26.2}}}]}